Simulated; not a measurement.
{"series": "H at the Σ5 (001) twist boundary of fcc metals", "what_changes": "the host", "about": "These values are gathered from the members' own records, and the series may have further members that aren't given here. A pair of members is compared in the methods that have both. The methods disagree on it if two put it in opposite orders, each by more than any stated margin, and it's otherwise too close to tell if one is within that margin. Signs are counted likewise. A percentage is null where the mean size is within the margin. Agreement between methods doesn't show that they're right.", "quantities": [{"quantity": "segregation energy, in eV: the guest's lowest form at the boundary less its lowest in the bulk, so negative where it's bound", "methods_and_checks": ["r²SCAN relaxations, from a learned potential's search, with the other methods as single points on those structures, scaled to their own lattices. They're at 0 K, with one guest in a small periodic cell. In our tests on 14 cases in metals, twice the area moved the lowest segregation energy by 0.04 eV on average (6% of the mean size, and at most 0.20 eV), and the change in the work of separation by 0.05 eV on average (5% of the mean size, and at most 0.39 eV). Harder searches on other potentials found a form over 0.05 eV lower, in the bulk or at the boundary, in none of 40 random cases, and on the faces in 1 of 40. This sort missed its lab check, of segregation energies in metals. Differences between guests' enthalpies in one metal were off by 0.43 eV, or 139% of their measured size. The median of three of our higher-energy boundaries stood for a polycrystal. Ours is the lowest site's energy at 0 K, while a measurement is made hot, and averages over many sites."], "members": [{"member": "Cu", "r²SCAN": -0.19, "PBEsol": -0.14, "RPBE": -0.15}, {"member": "Rh", "r²SCAN": -0.28, "PBEsol": -0.26, "RPBE": -0.23}, {"member": "Ir", "r²SCAN": -0.73, "PBEsol": -0.63, "RPBE": -0.63}], "agreement": {"margin": 0.05, "all methods": {"on_each_member's_sign": {"agree": 3, "disagree": 0}, "on_each_pair's_order": {"agree": 3, "disagree": 0}}, "PBEsol against r²SCAN": {"on_each_member's_sign": {"agree": 3, "disagree": 0}, "on_each_pair's_order": {"agree": 3, "disagree": 0}, "mean_difference": 0.0567, "mean_absolute_difference_as_percent_of_the_mean_size": 14.2, "mean_absolute_difference_in_changes_between_members_as_percent_of_their_mean_size": 14.8}, "RPBE against r²SCAN": {"on_each_member's_sign": {"agree": 3, "disagree": 0}, "on_each_pair's_order": {"agree": 3, "disagree": 0}, "mean_difference": 0.0633, "mean_absolute_difference_as_percent_of_the_mean_size": 15.8, "mean_absolute_difference_in_changes_between_members_as_percent_of_their_mean_size": 11.1}}}, {"quantity": "change in the ideal work of separation, in eV for each guest, when the boundary is parted into two free faces, with the guest in its lowest form on or just under either face", "methods_and_checks": ["r²SCAN relaxations, from a learned potential's search, with the other methods as single points on those structures, scaled to their own lattices. They're at 0 K, with one guest in a small periodic cell. In our tests on 14 cases in metals, twice the area moved the lowest segregation energy by 0.04 eV on average (6% of the mean size, and at most 0.20 eV), and the change in the work of separation by 0.05 eV on average (5% of the mean size, and at most 0.39 eV). Harder searches on other potentials found a form over 0.05 eV lower, in the bulk or at the boundary, in none of 40 random cases, and on the faces in 1 of 40. This sort passed its lab check, of the sign of a guest's effect on cohesion in metals. Most of those measurements are loose, and the size of the change is unchecked."], "members": [{"member": "Cu", "r²SCAN": -0.48, "PBEsol": -0.48, "RPBE": -0.39}, {"member": "Rh", "r²SCAN": -0.6, "PBEsol": -0.51, "RPBE": -0.51}, {"member": "Ir", "r²SCAN": -1.09, "PBEsol": -1.04, "RPBE": -1.0}], "agreement": {"margin": 0.05, "all methods": {"on_each_member's_sign": {"agree": 3, "disagree": 0}, "on_each_pair's_order": {"agree": 2, "disagree": 0, "too_close_to_tell": 1}}, "PBEsol against r²SCAN": {"on_each_member's_sign": {"agree": 3, "disagree": 0}, "on_each_pair's_order": {"agree": 2, "disagree": 0, "too_close_to_tell": 1}, "mean_difference": 0.0467, "mean_absolute_difference_as_percent_of_the_mean_size": 6.5, "mean_absolute_difference_in_changes_between_members_as_percent_of_their_mean_size": 14.8}, "RPBE against r²SCAN": {"on_each_member's_sign": {"agree": 3, "disagree": 0}, "on_each_pair's_order": {"agree": 3, "disagree": 0}, "mean_difference": 0.09, "mean_absolute_difference_as_percent_of_the_mean_size": 12.4, "mean_absolute_difference_in_changes_between_members_as_percent_of_their_mean_size": 0.0}}}]}